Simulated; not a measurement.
{"series": "Selective deposition: Ru(EtCp)₂ [bis(ethylcyclopentadienyl)ruthenium] on a layer of Et₂S₂ [diethyl disulfide] on each surface", "what_changes": "the surface", "about": "These values are gathered from the members' own records, and the series may have further members that aren't given here. A pair of members is compared in the methods that have both. The methods disagree on it if two put it in opposite orders, each by more than any stated margin, and it's otherwise too close to tell if one is within that margin. Signs are counted likewise. A percentage is null where the mean size is within the margin. Agreement between methods doesn't show that they're right.", "quantities": [{"quantity": "the whole precursor's adsorption energy on the full layer, in eV", "methods_and_checks": ["Plane-wave PAW DFT on slabs in the DFT code. Learned potentials proposed the structures, r²SCAN+rVV10 converged them, and any other method is a single point on those. Energies have no zero-point terms. Each member has the fastest of its searched reactions, by transition-state theory at 250 °C and 10 Pa, so the sort can change along the series. A product can fall back until its by-product leaves, or until a further step uses it up, which is assumed to take a second. An H atom that splits off an arriving molecule on a metal is assumed not to return. The layer is one packing in a small periodic cell, on an ideal slab, and a missing molecule repeats in every cell. A real layer has a range of gaps, and boundaries and dirt, and can spread aside to make room. A co-reactant can also change it, as by hydrolysing a silane's remaining ligands. So these numbers don't say whether a real film grows. No barrier in a layer has been checked against a measurement. Forty cases on layers were searched again, from another seed and with twice the effort. In r²SCAN+rVV10, 76 bound states moved by 0.06 eV on average (5% of the binding), and three were lower by 0.2 to 0.9 eV. 126 reactions' tops moved by 0.15 eV (13% of their mean distance from the gas's level): 12 were lower by 0.2 to 1.3 eV, and 14 higher by 0.2 to 1.0. So the fastest rate at 250 °C moved over a hundredfold on 17 of 75 faces. Both searches share their potentials and their rules for sites, and can miss the same path. These are calculated steps on ideal slabs, and no forecast of whether or where a film grows, even where the methods agree. A rule that we built on such steps called 22 of 50 published cases of selective deposition rightly (44%), where always saying “no selectivity” gets 25."], "members": [{"member": "bare Cu(111)", "r²SCAN+rVV10": -0.73, "rev-vdW-DF2": -0.63, "optB88-vdW": -0.95}, {"member": "bare Ru(0001)", "r²SCAN+rVV10": -0.61, "rev-vdW-DF2": -0.49, "optB88-vdW": -0.73}, {"member": "bare TiN(100)", "r²SCAN+rVV10": -0.66, "rev-vdW-DF2": -0.55, "optB88-vdW": -0.83}], "agreement": {"margin": 0.1, "all methods": {"on_each_member's_sign": {"agree": 3, "disagree": 0}, "on_each_pair's_order": {"agree": 1, "disagree": 0, "too_close_to_tell": 2}}, "rev-vdW-DF2 against r²SCAN+rVV10": {"on_each_member's_sign": {"agree": 3, "disagree": 0}, "on_each_pair's_order": {"agree": 1, "disagree": 0, "too_close_to_tell": 2}, "mean_difference": 0.11, "mean_absolute_difference_as_percent_of_the_mean_size": 16.5, "mean_absolute_difference_in_changes_between_members_as_percent_of_their_mean_size": null}, "optB88-vdW against r²SCAN+rVV10": {"on_each_member's_sign": {"agree": 3, "disagree": 0}, "on_each_pair's_order": {"agree": 1, "disagree": 0, "too_close_to_tell": 2}, "mean_difference": -0.17, "mean_absolute_difference_as_percent_of_the_mean_size": 25.5, "mean_absolute_difference_in_changes_between_members_as_percent_of_their_mean_size": null}}}, {"quantity": "the energy of the fastest reaction's top on the full layer, from the reactants, in eV", "methods_and_checks": ["Plane-wave PAW DFT on slabs in the DFT code. Learned potentials proposed the structures, r²SCAN+rVV10 converged them, and any other method is a single point on those. Energies have no zero-point terms. Each member has the fastest of its searched reactions, by transition-state theory at 250 °C and 10 Pa, so the sort can change along the series. A product can fall back until its by-product leaves, or until a further step uses it up, which is assumed to take a second. An H atom that splits off an arriving molecule on a metal is assumed not to return. The layer is one packing in a small periodic cell, on an ideal slab, and a missing molecule repeats in every cell. A real layer has a range of gaps, and boundaries and dirt, and can spread aside to make room. A co-reactant can also change it, as by hydrolysing a silane's remaining ligands. So these numbers don't say whether a real film grows. No barrier in a layer has been checked against a measurement. Forty cases on layers were searched again, from another seed and with twice the effort. In r²SCAN+rVV10, 76 bound states moved by 0.06 eV on average (5% of the binding), and three were lower by 0.2 to 0.9 eV. 126 reactions' tops moved by 0.15 eV (13% of their mean distance from the gas's level): 12 were lower by 0.2 to 1.3 eV, and 14 higher by 0.2 to 1.0. So the fastest rate at 250 °C moved over a hundredfold on 17 of 75 faces. Both searches share their potentials and their rules for sites, and can miss the same path. These are calculated steps on ideal slabs, and no forecast of whether or where a film grows, even where the methods agree. A rule that we built on such steps called 22 of 50 published cases of selective deposition rightly (44%), where always saying “no selectivity” gets 25."], "members": [{"member": "bare Cu(111)", "note": "Ru(EtCp)₂ → C₁₄H₁₇Ru* + H*, by C–H scission. Somewhere on its path inhibitors have moved across the face, with no barrier calculated for that.", "r²SCAN+rVV10": 0.88, "rev-vdW-DF2": 1.09, "optB88-vdW": 0.88}, {"member": "bare Ru(0001)", "note": "Ru(EtCp)₂ → C₁₄H₁₇Ru* + H*, by C–H scission. Somewhere on its path inhibitors have moved across the face, with no barrier calculated for that.", "r²SCAN+rVV10": 0.4, "rev-vdW-DF2": 0.5, "optB88-vdW": 0.24}, {"member": "bare TiN(100)", "note": "Ru(EtCp)₂ → C₁₄H₁₇Ru* + H*, by C–H scission, on the face's metal atoms. Its top is a constrained structure, and no saddle.", "r²SCAN+rVV10": 2.19, "rev-vdW-DF2": 2.41, "optB88-vdW": 2.12}], "agreement": {"margin": 0.1, "all methods": {"on_each_member's_sign": {"agree": 3, "disagree": 0}, "on_each_pair's_order": {"agree": 3, "disagree": 0}}, "rev-vdW-DF2 against r²SCAN+rVV10": {"on_each_member's_sign": {"agree": 3, "disagree": 0}, "on_each_pair's_order": {"agree": 3, "disagree": 0}, "mean_difference": 0.177, "mean_absolute_difference_as_percent_of_the_mean_size": 15.3, "mean_absolute_difference_in_changes_between_members_as_percent_of_their_mean_size": 6.7}, "optB88-vdW against r²SCAN+rVV10": {"on_each_member's_sign": {"agree": 3, "disagree": 0}, "on_each_pair's_order": {"agree": 3, "disagree": 0}, "mean_difference": -0.0767, "mean_absolute_difference_as_percent_of_the_mean_size": 6.6, "mean_absolute_difference_in_changes_between_members_as_percent_of_their_mean_size": 8.9}}}, {"quantity": "the whole precursor's adsorption energy on the layer with one molecule missing, in eV", "methods_and_checks": ["Plane-wave PAW DFT on slabs in the DFT code. Learned potentials proposed the structures, r²SCAN+rVV10 converged them, and any other method is a single point on those. Energies have no zero-point terms. Each member has the fastest of its searched reactions, by transition-state theory at 250 °C and 10 Pa, so the sort can change along the series. A product can fall back until its by-product leaves, or until a further step uses it up, which is assumed to take a second. An H atom that splits off an arriving molecule on a metal is assumed not to return. The layer is one packing in a small periodic cell, on an ideal slab, and a missing molecule repeats in every cell. A real layer has a range of gaps, and boundaries and dirt, and can spread aside to make room. A co-reactant can also change it, as by hydrolysing a silane's remaining ligands. So these numbers don't say whether a real film grows. No barrier in a layer has been checked against a measurement. Forty cases on layers were searched again, from another seed and with twice the effort. In r²SCAN+rVV10, 76 bound states moved by 0.06 eV on average (5% of the binding), and three were lower by 0.2 to 0.9 eV. 126 reactions' tops moved by 0.15 eV (13% of their mean distance from the gas's level): 12 were lower by 0.2 to 1.3 eV, and 14 higher by 0.2 to 1.0. So the fastest rate at 250 °C moved over a hundredfold on 17 of 75 faces. Both searches share their potentials and their rules for sites, and can miss the same path. These are calculated steps on ideal slabs, and no forecast of whether or where a film grows, even where the methods agree. A rule that we built on such steps called 22 of 50 published cases of selective deposition rightly (44%), where always saying “no selectivity” gets 25."], "members": [{"member": "bare Cu(111)", "r²SCAN+rVV10": -1.1, "rev-vdW-DF2": -0.92, "optB88-vdW": -1.25}, {"member": "bare Ru(0001)", "r²SCAN+rVV10": -1.31, "rev-vdW-DF2": -0.97, "optB88-vdW": -1.26}, {"member": "bare TiN(100)", "r²SCAN+rVV10": -0.79, "rev-vdW-DF2": -0.69, "optB88-vdW": -0.98}], "agreement": {"margin": 0.1, "all methods": {"on_each_member's_sign": {"agree": 3, "disagree": 0}, "on_each_pair's_order": {"agree": 2, "disagree": 0, "too_close_to_tell": 1}}, "rev-vdW-DF2 against r²SCAN+rVV10": {"on_each_member's_sign": {"agree": 3, "disagree": 0}, "on_each_pair's_order": {"agree": 2, "disagree": 0, "too_close_to_tell": 1}, "mean_difference": 0.207, "mean_absolute_difference_as_percent_of_the_mean_size": 19.4, "mean_absolute_difference_in_changes_between_members_as_percent_of_their_mean_size": 46.2}, "optB88-vdW against r²SCAN+rVV10": {"on_each_member's_sign": {"agree": 3, "disagree": 0}, "on_each_pair's_order": {"agree": 2, "disagree": 0, "too_close_to_tell": 1}, "mean_difference": -0.0967, "mean_absolute_difference_as_percent_of_the_mean_size": 12.2, "mean_absolute_difference_in_changes_between_members_as_percent_of_their_mean_size": 46.2}}}, {"quantity": "the energy of the fastest reaction's top on the layer with one molecule missing, from the reactants, in eV", "methods_and_checks": ["Plane-wave PAW DFT on slabs in the DFT code. Learned potentials proposed the structures, r²SCAN+rVV10 converged them, and any other method is a single point on those. Energies have no zero-point terms. Each member has the fastest of its searched reactions, by transition-state theory at 250 °C and 10 Pa, so the sort can change along the series. A product can fall back until its by-product leaves, or until a further step uses it up, which is assumed to take a second. An H atom that splits off an arriving molecule on a metal is assumed not to return. The layer is one packing in a small periodic cell, on an ideal slab, and a missing molecule repeats in every cell. A real layer has a range of gaps, and boundaries and dirt, and can spread aside to make room. A co-reactant can also change it, as by hydrolysing a silane's remaining ligands. So these numbers don't say whether a real film grows. No barrier in a layer has been checked against a measurement. Forty cases on layers were searched again, from another seed and with twice the effort. In r²SCAN+rVV10, 76 bound states moved by 0.06 eV on average (5% of the binding), and three were lower by 0.2 to 0.9 eV. 126 reactions' tops moved by 0.15 eV (13% of their mean distance from the gas's level): 12 were lower by 0.2 to 1.3 eV, and 14 higher by 0.2 to 1.0. So the fastest rate at 250 °C moved over a hundredfold on 17 of 75 faces. Both searches share their potentials and their rules for sites, and can miss the same path. These are calculated steps on ideal slabs, and no forecast of whether or where a film grows, even where the methods agree. A rule that we built on such steps called 22 of 50 published cases of selective deposition rightly (44%), where always saying “no selectivity” gets 25."], "members": [{"member": "bare Cu(111)", "note": "Ru(EtCp)₂ → C₁₄H₁₇Ru* + H*, by C–H scission. Somewhere on its path inhibitors have moved across the face, with no barrier calculated for that.", "r²SCAN+rVV10": 0.09, "rev-vdW-DF2": 0.31, "optB88-vdW": 0.06}, {"member": "bare Ru(0001)", "note": "Ru(EtCp)₂ → C₁₄H₁₇Ru* + H*, by C–H scission.", "r²SCAN+rVV10": -0.72, "rev-vdW-DF2": -0.43, "optB88-vdW": -0.63}, {"member": "bare TiN(100)", "note": "Ru(EtCp)₂ → C₁₄H₁₇Ru* + H*, by C–H scission, on the face's metal atoms. Somewhere on its path other bonds changed too, or an inhibitor was pushed up.", "r²SCAN+rVV10": 1.34, "rev-vdW-DF2": 1.49, "optB88-vdW": 1.17}], "agreement": {"margin": 0.1, "all methods": {"on_each_member's_sign": {"agree": 2, "disagree": 0, "too_close_to_tell": 1}, "on_each_pair's_order": {"agree": 3, "disagree": 0}}, "rev-vdW-DF2 against r²SCAN+rVV10": {"on_each_member's_sign": {"agree": 2, "disagree": 0, "too_close_to_tell": 1}, "on_each_pair's_order": {"agree": 3, "disagree": 0}, "mean_difference": 0.22, "mean_absolute_difference_as_percent_of_the_mean_size": 30.7, "mean_absolute_difference_in_changes_between_members_as_percent_of_their_mean_size": 6.8}, "optB88-vdW against r²SCAN+rVV10": {"on_each_member's_sign": {"agree": 2, "disagree": 0, "too_close_to_tell": 1}, "on_each_pair's_order": {"agree": 3, "disagree": 0}, "mean_difference": -0.0367, "mean_absolute_difference_as_percent_of_the_mean_size": 13.5, "mean_absolute_difference_in_changes_between_members_as_percent_of_their_mean_size": 12.6}}}]}